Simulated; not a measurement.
{"material": "P2₁/m V₂O₅(001) on P4/ncc Sr₃SiO₅(101)", "family": "junctions of semiconductors and insulators", "design": {"substrate": "Sr3SiO5", "film": "V2O5", "fit": 1}, "method": "One abrupt interface between two stoichiometric slabs in vacuum, at 0 K, with the film strained to the substrate. Indices are on the axes of each space group's standard setting. Each crystal was relaxed beforehand in r²SCAN+rVV10 in VASP. The learned potential PET-MAD ranked its faces and endings, and with D3 chose the arrangement, and but for magnetic metals and some other magnets set the film's thinning and inner displacements and each slab's far face, which DFT holds as they are. r²SCAN+rVV10 in our DFT code (PAW, 480 eV, dipole correction) relaxed up to 6 Å on each side of the interface, and the same atoms of each slab alone, for up to three pairs of endings. The values are those of the pair with the highest work of separation less the cost of its two cuts, which is the potential's less what the bare slabs gain in DFT. Band edges are those of the unstrained bulk crystals in HSE06, plus any spin–orbit shift from r²SCAN in VASP, lined up by the atoms' potentials in each slab's middle, and followed to the interface along any field there.", "check_against_measurements": {"summary": "The valence offsets were compared with published measurements on 103 pairs, whatever face was measured, and the conduction offsets on 40, many of them derived from measured gaps. They were 0.91 and 0.93 eV off (root mean square). Half of the valence offsets were within 0.38 eV, but 19 missed by over 1 eV, and the worst by 3.9 eV. Sorted afterwards, those with a face that is said to be made neutral by a partly filled plane, or with a warning of a field, did no better than predicting no change, and those with a gap of over 6 eV were about 1.2 eV off. The work and the dipole are unchecked. About a fifth of the library was added after this comparison: most of its magnets, ordered alloys and semimetals, every crystal of over 24 atoms, and those with Pr, Nd or a noble gas.", "properties": {"valence offset": {"bar": "missed, with a mean error in a change of 0.92 eV, against a bar of 0.35 and 1.76 for predicting no change", "least_change_taken_as_resolved": "0.95 eV"}, "conduction offset": {"bar": "missed, with a mean error in a change of 0.70 eV, against a bar of 0.35 and 1.42 for predicting no change", "least_change_taken_as_resolved": "0.95 eV"}}}, "warnings": ["Only those faces of Sr₃SiO₅ that have small cells were tried, so it may have one of lower energy.", "Nothing tests how far the two crystals would react in time, or whether this interface could be grown. Other faces, endings or oxygen contents can give very different values."], "caution": "Some of these results are doubtful; see the notes after them.", "substrate": {"formula": "Sr3SiO5", "space_group": "P4/ncc", "lattice_lengths_A": [6.902, 6.902, 10.787], "face": "(101)", "cells_in_the_ending": 1, "outer_planes_before_relaxing": "O₃, Sr₂O at 1.1 Å, Sr₂Si₂O₂ at 1.4 Å, Sr₂O at 1.8 Å (the cut goes through a plane of O₄, and leaves it partly filled, with O₃)", "on_the_relaxed_bare_face": "each element's outermost atom lies at a depth of 0.0 Å for O, 0.5 Å for Sr and 1.0 Å for Si", "hse06_gap_eV": 5.61, "r2scan_rvv10_gap_without_spin_orbit_coupling_eV": 4.64, "spin_orbit_coupling_included": true, "bare_ionisation_energy_eV": 5.8, "bare_electron_affinity_eV": 0.19}, "film": {"formula": "V2O5", "space_group": "P2_1/m", "lattice_lengths_A": [6.248, 3.549, 6.996], "face": "(001)", "cells_in_the_ending": 1, "outer_planes_before_relaxing": "O, VO at 1.5 Å, O₂ at 2.2 Å, V at 2.8 Å", "on_the_relaxed_bare_face": "each element's outermost atom lies at a depth of 0.0 Å for O and 1.5 Å for V", "note": "The lattice lengths are the unstrained crystal's, and the bare levels the strained film's.", "hse06_gap_eV": 2.83, "r2scan_rvv10_gap_without_spin_orbit_coupling_eV": 1.75, "spin_orbit_coupling_included": false, "bare_ionisation_energy_eV": 9.81, "bare_electron_affinity_eV": 6.97}, "fit": "4 cells of V₂O₅(001) on 1 of Sr₃SiO₅(101), with [010] along [010], in 88.4 Å² and 294 atoms; the film is strained by +2.5% and −2.8% in the plane and +0.8% along its normal", "values": {"valence_offset_eV": -1.9, "conduction_offset_eV": -4.67, "work_of_separation_J_per_m2": 0.69, "shortest_distance_across_A": 2.36, "interface_dipole_eV": 2.11, "alignment": "staggered (type II), with the lower conduction edge in V₂O₅ and the higher valence edge in Sr₃SiO₅"}, "standard_errors": {"valence_offset_eV": 0.2, "conduction_offset_eV": 0.2, "interface_dipole_eV": 0.2}, "definitions": {"valence_offset_eV": "The film's valence edge less the substrate's.", "conduction_offset_eV": "The film's conduction edge less the substrate's.", "work_of_separation_J_per_m2": "The energy to part the interface into two relaxed slabs, with the film still strained.", "shortest_distance_across_A": "The shortest distance between an atom of the substrate and one of the film.", "interface_dipole_eV": "How far joining raises the film's levels against the substrate's, from where a common vacuum level puts them.", "standard_errors": "Rough allowances for tied endings, a field in a slab, charge in r²SCAN's bands or a semimetal's gap on the k-mesh. They aren't statistical, and leave out the method's own error."}, "search": ["the learned potential PET-MAD, with D3's dispersion, relaxed 32 placings of 2 pairs of endings, and has a work of separation of 0.91 J/m² for this one", "Sr₃SiO₅ ends, before relaxing and in one cell of its face, in O₃, Sr₂O at 1.1 Å, Sr₂Si₂O₂ at 1.4 Å, Sr₂O at 1.8 Å (the cut goes through a plane of O₄, and leaves it partly filled, with O₃)", "V₂O₅ ends, before relaxing and in one cell of its face, in O, VO at 1.5 Å, O₂ at 2.2 Å, V at 2.8 Å"], "other_endings": ["in the same DFT with Sr₃SiO₅ ending in O₂, O at 0.5 Å, Sr₂O at 1.2 Å, Sr₂Si₂O₂ at 1.6 Å (the cut goes through a plane of O₄, and leaves it partly filled, with O₂), which ranks 0.06 J/m² behind: valence offset −1.96 eV, conduction offset −4.73 eV, dipole +2.00 eV and work of separation 0.70 J/m², with a bare ionisation energy of 5.85 eV for Sr₃SiO₅ and O–O nearest across (its joined cell's furthest atom, of O, moved 0.94 Å; less sure, for a field in a slab and charge in r²SCAN's own bands)"], "bonding": "shortest distance across 2.36 Å (O–O, the film's atom first); contacts within 1.17 times their covalent radii and 0.7 Å of both atoms' shortest: O–Sr 9.1 per nm² at 2.52–2.83 Å", "structure": {"cell_A": [[6.902, 0.0, 0.0], [0.0, 12.807, 0.0], [0.0, 0.0, 56.0]], "symbols": "O O O Sr Sr O O Sr Si Si Sr O O Sr Sr O O O O O O Sr Sr O O Sr Si Si Sr O O Sr Sr O O O O O O Sr Sr O O Sr Si Si Sr O O Sr Sr O O O O O O Sr Sr O O Sr Si Si Sr O O Sr Sr O O O O O O Sr Sr O O Sr Si Si Sr O O Sr Sr O O O O O O Sr Sr O O Sr Si Si Sr O O Sr Sr O O O O O O Sr Sr O O Sr Si Si Sr O O Sr Sr O O O O O V O O V O O V O O V O O O O V O O V O O V O O V O O O O V O O V O O V O O V O O O O V O O V O O V O O V O O O O V O O V O O V O O V O O O O V O O V O O V O O V O O O O V O O V O O V O O V O O O O V O O V O O V O O V O O O O V O O V O O V O O V O O O O V O O V O O V O O V O O O O V O O V O O V O O V O O O O V O O V O O V O O V O O", "substrate_atoms": 126, "positions_from_the_learned_potential_A": [[4.91, 7.38, 7.27], [0.04, 10.2, 7.18], [1.44, 1.94, 7.37], [1.24, 4.51, 7.91], [4.88, 10.96, 7.67], [6.03, 0.42, 7.96], [2.39, 6.67, 7.93], [3.73, 1.69, 8.38], [0.07, 1.72, 8.25], [3.61, 7.8, 8.14], [0.26, 8.15, 8.04], [6.03, 3.08, 8.17], [3.04, 9.32, 8.15], [1.33, 11.63, 8.34], [4.84, 5.22, 8.65], [4.12, 7.47, 9.68], [3.43, 12.4, 9.35], [0.6, 1.48, 9.79], [2.82, 3.83, 9.59], [0.01, 5.54, 9.7], [5.65, 10.28, 9.98], [2.15, 6.47, 10.71], [5.64, 12.79, 10.7], [0.73, 8.53, 10.65], [4.46, 2.22, 10.92], [3.37, 9.83, 10.87], [3.46, 3.5, 11.08], [6.84, 9.91, 11.03], [6.85, 3.43, 11.18], [0.98, 11.16, 11.0], [4.25, 4.86, 11.48], [2.14, 0.49, 11.44], [5.6, 7.0, 11.48], [2.38, 3.06, 12.23], [3.45, 7.87, 12.38], [6.18, 9.65, 12.52], [4.18, 12.03, 12.55], [0.0, 1.0, 12.69], [1.08, 5.81, 12.84], [1.28, 8.33, 13.61], [4.73, 1.92, 13.61], [6.18, 3.95, 13.62], [2.38, 10.54, 13.91], [3.45, 5.43, 13.95], [0.0, 5.37, 13.99], [3.45, 11.77, 13.99], [0.0, 11.71, 14.03], [5.83, 6.59, 14.06], [2.73, 0.38, 14.36], [1.28, 2.4, 14.36], [4.73, 8.81, 14.36], [4.53, 11.32, 15.14], [3.45, 3.33, 15.29], [0.72, 5.11, 15.43], [2.73, 7.48, 15.45], [0.0, 9.26, 15.59], [5.83, 1.27, 15.75], [2.17, 10.19, 16.52], [5.62, 3.78, 16.52], [0.72, 12.21, 16.53], [4.53, 6.0, 16.82], [3.45, 0.89, 16.85], [3.45, 7.23, 16.9], [0.0, 0.82, 16.9], [0.0, 7.16, 16.94], [1.08, 2.05, 16.97], [4.18, 8.64, 17.27], [2.17, 4.26, 17.27], [5.62, 10.67, 17.27], [2.38, 6.78, 18.04], [3.45, 11.6, 18.2], [6.18, 0.56, 18.34], [4.18, 2.94, 18.36], [0.0, 4.72, 18.5], [1.08, 9.53, 18.66], [1.28, 12.05, 19.43], [4.73, 5.64, 19.43], [6.18, 7.67, 19.43], [2.38, 1.45, 19.73], [3.45, 9.15, 19.76], [0.0, 9.09, 19.8], [3.45, 2.68, 19.8], [0.0, 2.62, 19.84], [5.83, 10.31, 19.88], [2.73, 4.1, 20.17], [1.28, 6.12, 20.18], [4.73, 12.53, 20.18], [4.53, 2.24, 20.95], [3.45, 7.05, 21.1], [0.72, 8.83, 21.25], [2.73, 11.2, 21.27], [6.89, 0.24, 21.23], [5.78, 4.95, 21.68], [2.17, 1.08, 22.32], [5.61, 7.51, 22.4], [0.8, 3.19, 22.23], [4.47, 9.69, 22.72], [3.34, 4.55, 22.68], [3.43, 10.95, 22.74], [0.04, 4.53, 22.76], [6.84, 10.98, 22.85], [1.04, 5.82, 22.8], [4.22, 12.35, 23.05], [2.21, 8.06, 23.11], [5.64, 1.62, 23.09], [2.25, 10.58, 23.8], [3.42, 2.42, 24.16], [6.43, 4.17, 24.28], [4.06, 6.5, 23.92], [6.89, 8.43, 24.37], [0.68, 0.46, 24.0], [1.41, 2.75, 25.49], [4.95, 9.25, 25.63], [6.39, 11.37, 25.41], [2.6, 4.97, 25.57], [3.64, 0.07, 25.64], [0.08, 0.08, 25.49], [3.53, 6.33, 25.47], [0.32, 6.4, 25.61], [5.82, 1.23, 25.66], [2.57, 7.63, 25.66], [1.48, 9.96, 26.08], [4.77, 3.56, 26.0], [4.88, 6.16, 26.36], [3.57, 10.83, 26.55], [1.34, 0.31, 26.47], [1.61, 5.0, 48.82], [1.61, 0.83, 47.45], [1.61, 5.41, 47.32], [6.78, 5.31, 46.65], [1.6, 3.39, 46.64], [1.6, 1.88, 46.06], [6.78, 1.54, 45.56], [1.61, 6.02, 45.04], [6.78, 5.67, 44.55], [6.78, 4.16, 43.98], [1.61, 2.25, 43.94], [6.78, 2.14, 43.28], [6.79, 6.74, 43.17], [1.61, 4.98, 41.77], [6.79, 2.49, 41.75], [1.61, 0.73, 40.36], [1.61, 5.32, 40.24], [6.79, 5.2, 39.58], [1.61, 3.27, 39.61], [1.61, 1.8, 38.97], [6.79, 1.48, 38.46], [1.61, 5.94, 38.01], [6.78, 5.62, 37.51], [6.79, 4.16, 36.86], [1.61, 2.23, 36.9], [6.79, 2.11, 36.24], [6.79, 6.7, 36.12], [1.61, 4.94, 34.72], [6.79, 2.45, 34.7], [1.6, 0.71, 33.26], [1.62, 5.28, 33.21], [6.79, 5.2, 32.55], [1.61, 3.29, 32.48], [1.6, 1.77, 31.91], [6.77, 1.47, 31.37], [1.61, 5.9, 30.93], [6.79, 5.52, 30.54], [6.8, 4.01, 30.0], [1.61, 2.11, 29.81], [6.76, 2.07, 29.19], [6.82, 6.53, 29.02], [6.78, 2.76, 27.73], [1.61, 11.4, 48.82], [1.61, 7.23, 47.45], [1.61, 11.81, 47.32], [6.78, 11.71, 46.65], [1.6, 9.79, 46.64], [1.6, 8.28, 46.06], [6.78, 7.95, 45.56], [1.61, 12.42, 45.04], [6.78, 12.07, 44.55], [6.78, 10.57, 43.98], [1.61, 8.66, 43.94], [6.78, 8.54, 43.28], [6.79, 0.33, 43.17], [1.61, 11.38, 41.77], [6.79, 8.89, 41.75], [1.61, 7.13, 40.36], [1.61, 11.73, 40.24], [6.79, 11.6, 39.58], [1.61, 9.67, 39.61], [1.61, 8.21, 38.97], [6.79, 7.89, 38.46], [1.61, 12.34, 38.01], [6.78, 12.03, 37.51], [6.79, 10.56, 36.86], [1.61, 8.63, 36.9], [6.79, 8.51, 36.24], [6.79, 0.29, 36.12], [1.61, 11.34, 34.72], [6.79, 8.85, 34.7], [1.62, 7.12, 33.32], [1.59, 11.67, 33.2], [6.78, 11.62, 32.5], [1.58, 9.7, 32.5], [1.6, 8.17, 31.96], [6.79, 7.79, 31.42], [1.6, 12.32, 30.84], [6.78, 12.0, 30.38], [6.79, 10.53, 29.72], [1.57, 8.53, 29.82], [6.78, 8.28, 29.19], [6.74, 0.31, 28.97], [6.73, 8.7, 27.63], [5.06, 5.0, 48.82], [5.06, 0.83, 47.45], [5.06, 5.41, 47.32], [3.33, 5.31, 46.65], [5.06, 3.39, 46.64], [5.05, 1.88, 46.06], [3.33, 1.54, 45.56], [5.06, 6.02, 45.04], [3.33, 5.67, 44.55], [3.33, 4.16, 43.98], [5.06, 2.25, 43.94], [3.33, 2.14, 43.28], [3.33, 6.74, 43.17], [5.06, 4.98, 41.77], [3.34, 2.49, 41.75], [5.06, 0.73, 40.36], [5.06, 5.32, 40.24], [3.34, 5.2, 39.58], [5.06, 3.27, 39.61], [5.06, 1.8, 38.97], [3.33, 1.48, 38.46], [5.06, 5.94, 38.01], [3.33, 5.62, 37.51], [3.34, 4.16, 36.86], [5.06, 2.23, 36.9], [3.33, 2.11, 36.24], [3.33, 6.7, 36.12], [5.06, 4.94, 34.72], [3.34, 2.45, 34.7], [5.06, 0.71, 33.27], [5.05, 5.27, 33.21], [3.34, 5.19, 32.52], [5.05, 3.29, 32.49], [5.05, 1.77, 31.92], [3.33, 1.44, 31.37], [5.06, 5.89, 30.9], [3.33, 5.51, 30.46], [3.32, 4.04, 29.81], [5.03, 2.14, 29.78], [3.3, 1.92, 29.16], [3.32, 6.61, 29.08], [3.25, 2.36, 27.59], [5.06, 11.4, 48.82], [5.06, 7.23, 47.45], [5.06, 11.81, 47.32], [3.33, 11.71, 46.65], [5.06, 9.79, 46.64], [5.05, 8.28, 46.06], [3.33, 7.95, 45.56], [5.06, 12.42, 45.04], [3.33, 12.07, 44.55], [3.33, 10.57, 43.98], [5.06, 8.66, 43.94], [3.33, 8.54, 43.28], [3.33, 0.33, 43.17], [5.06, 11.38, 41.77], [3.34, 8.89, 41.75], [5.06, 7.13, 40.36], [5.06, 11.73, 40.24], [3.34, 11.6, 39.58], [5.06, 9.67, 39.61], [5.06, 8.21, 38.97], [3.33, 7.89, 38.46], [5.06, 12.34, 38.01], [3.33, 12.03, 37.51], [3.34, 10.56, 36.86], [5.06, 8.63, 36.9], [3.33, 8.51, 36.24], [3.33, 0.29, 36.12], [5.06, 11.34, 34.72], [3.34, 8.85, 34.7], [5.06, 7.11, 33.3], [5.07, 11.67, 33.2], [3.33, 11.6, 32.51], [5.09, 9.7, 32.51], [5.07, 8.18, 31.95], [3.33, 7.88, 31.44], [5.06, 12.32, 30.87], [3.34, 11.92, 30.48], [3.34, 10.42, 29.92], [5.11, 8.49, 29.88], [3.35, 8.39, 29.29], [3.35, 0.18, 29.01], [3.46, 8.82, 27.77]], "relaxed_positions_A": [[4.91, 7.38, 7.27], [0.04, 10.2, 7.18], [1.44, 1.94, 7.37], [1.24, 4.51, 7.91], [4.88, 10.96, 7.67], [6.03, 0.42, 7.96], [2.39, 6.67, 7.93], [3.73, 1.69, 8.38], [0.07, 1.72, 8.25], [3.61, 7.8, 8.14], [0.26, 8.15, 8.04], [6.03, 3.08, 8.17], [3.04, 9.32, 8.15], [1.33, 11.63, 8.34], [4.84, 5.22, 8.65], [4.12, 7.47, 9.68], [3.43, 12.4, 9.35], [0.6, 1.48, 9.79], [2.82, 3.83, 9.59], [0.01, 5.54, 9.7], [5.65, 10.28, 9.98], [2.15, 6.47, 10.71], [5.64, 12.79, 10.7], [0.73, 8.53, 10.65], [4.46, 2.22, 10.92], [3.37, 9.83, 10.87], [3.46, 3.5, 11.08], [6.84, 9.91, 11.03], [6.85, 3.43, 11.18], [0.98, 11.16, 11.0], [4.25, 4.86, 11.48], [2.14, 0.49, 11.44], [5.6, 7.0, 11.48], [2.38, 3.06, 12.23], [3.45, 7.87, 12.38], [6.18, 9.65, 12.52], [4.18, 12.03, 12.55], [0.0, 1.0, 12.69], [1.08, 5.81, 12.84], [1.28, 8.33, 13.61], [4.73, 1.92, 13.61], [6.18, 3.95, 13.62], [2.38, 10.54, 13.91], [3.45, 5.43, 13.95], [0.0, 5.37, 13.99], [3.45, 11.77, 13.99], [0.0, 11.71, 14.03], [5.83, 6.59, 14.06], [2.73, 0.38, 14.36], [1.28, 2.4, 14.36], [4.73, 8.81, 14.36], [4.53, 11.32, 15.14], [3.45, 3.33, 15.29], [0.72, 5.11, 15.43], [2.73, 7.48, 15.45], [0.0, 9.26, 15.59], [5.83, 1.27, 15.75], [2.17, 10.19, 16.52], [5.62, 3.78, 16.52], [0.72, 12.21, 16.53], [4.53, 6.0, 16.82], [3.45, 0.89, 16.85], [3.45, 7.23, 16.9], [0.0, 0.82, 16.9], [0.0, 7.16, 16.94], [1.08, 2.05, 16.97], [4.18, 8.64, 17.27], [2.17, 4.26, 17.27], [5.62, 10.67, 17.27], [2.38, 6.78, 18.04], [3.45, 11.6, 18.2], [6.18, 0.56, 18.34], [4.18, 2.94, 18.36], [0.0, 4.72, 18.5], [1.08, 9.53, 18.66], [1.28, 12.05, 19.43], [4.73, 5.64, 19.43], [6.18, 7.67, 19.43], [2.38, 1.45, 19.73], [3.45, 9.15, 19.76], [0.0, 9.09, 19.8], [3.45, 2.68, 19.8], [0.0, 2.62, 19.84], [5.83, 10.31, 19.88], [2.73, 4.1, 20.17], [1.28, 6.12, 20.18], [4.73, 12.53, 20.18], [4.53, 2.24, 20.95], [3.45, 7.05, 21.1], [0.72, 8.83, 21.25], [2.73, 11.2, 21.27], [6.9, 0.24, 21.28], [5.79, 4.93, 21.7], [2.19, 1.09, 22.3], [5.62, 7.51, 22.37], [0.84, 3.19, 22.28], [4.46, 9.68, 22.72], [3.35, 4.56, 22.66], [3.43, 10.95, 22.73], [0.05, 4.54, 22.78], [6.85, 10.95, 22.84], [1.04, 5.84, 22.85], [4.25, 12.34, 23.05], [2.23, 8.06, 23.09], [5.65, 1.63, 23.08], [2.28, 10.6, 23.82], [3.44, 2.42, 24.18], [6.43, 4.18, 24.3], [4.09, 6.49, 23.92], [6.89, 8.47, 24.37], [0.71, 0.46, 24.0], [1.42, 2.77, 25.47], [4.94, 9.26, 25.6], [6.38, 11.38, 25.39], [2.61, 4.98, 25.58], [3.67, 0.05, 25.6], [0.09, 0.08, 25.48], [3.55, 6.34, 25.46], [0.34, 6.41, 25.58], [5.84, 1.25, 25.66], [2.59, 7.66, 25.63], [1.48, 9.99, 26.08], [4.78, 3.59, 26.01], [4.89, 6.2, 26.37], [3.6, 10.85, 26.61], [1.36, 0.28, 26.46], [1.59, 4.93, 48.81], [1.59, 0.76, 47.44], [1.59, 5.34, 47.31], [6.77, 5.24, 46.64], [1.59, 3.32, 46.63], [1.59, 1.81, 46.05], [6.76, 1.48, 45.55], [1.59, 5.95, 45.03], [6.76, 5.6, 44.55], [6.76, 4.09, 43.98], [1.59, 2.18, 43.93], [6.77, 2.07, 43.27], [6.77, 6.67, 43.16], [1.59, 4.91, 41.77], [6.77, 2.42, 41.74], [1.59, 0.66, 40.35], [1.59, 5.25, 40.23], [6.77, 5.13, 39.57], [1.59, 3.2, 39.61], [1.59, 1.73, 38.96], [6.77, 1.42, 38.46], [1.59, 5.87, 38.0], [6.77, 5.55, 37.5], [6.77, 4.09, 36.86], [1.59, 2.16, 36.89], [6.77, 2.04, 36.23], [6.77, 6.63, 36.11], [1.59, 4.87, 34.72], [6.77, 2.38, 34.69], [1.58, 0.66, 33.27], [1.6, 5.2, 33.2], [6.77, 5.17, 32.55], [1.59, 3.25, 32.5], [1.59, 1.72, 31.92], [6.76, 1.43, 31.36], [1.6, 5.9, 30.96], [6.77, 5.55, 30.51], [6.78, 4.03, 29.96], [1.59, 2.11, 29.82], [6.76, 2.08, 29.19], [6.8, 6.57, 29.04], [6.78, 2.74, 27.71], [1.59, 11.33, 48.81], [1.59, 7.17, 47.44], [1.59, 11.74, 47.31], [6.77, 11.64, 46.64], [1.59, 9.72, 46.63], [1.59, 8.22, 46.05], [6.76, 7.88, 45.55], [1.59, 12.35, 45.03], [6.76, 12.0, 44.55], [6.76, 10.5, 43.98], [1.59, 8.59, 43.93], [6.77, 8.47, 43.27], [6.77, 0.26, 43.16], [1.59, 11.31, 41.77], [6.77, 8.82, 41.74], [1.59, 7.06, 40.35], [1.59, 11.66, 40.23], [6.77, 11.53, 39.57], [1.59, 9.6, 39.61], [1.59, 8.14, 38.96], [6.77, 7.82, 38.46], [1.59, 12.27, 38.0], [6.77, 11.96, 37.5], [6.77, 10.49, 36.86], [1.59, 8.56, 36.89], [6.77, 8.44, 36.23], [6.77, 0.23, 36.11], [1.59, 11.27, 34.72], [6.77, 8.78, 34.69], [1.6, 7.07, 33.33], [1.58, 11.59, 33.19], [6.77, 11.58, 32.51], [1.57, 9.65, 32.52], [1.59, 8.12, 31.97], [6.78, 7.76, 31.43], [1.58, 12.32, 30.87], [6.77, 12.0, 30.35], [6.77, 10.51, 29.73], [1.56, 8.53, 29.83], [6.76, 8.35, 29.19], [6.73, 0.29, 28.97], [6.72, 8.74, 27.62], [5.04, 4.93, 48.81], [5.04, 0.76, 47.44], [5.04, 5.34, 47.31], [3.32, 5.24, 46.64], [5.04, 3.32, 46.63], [5.04, 1.81, 46.05], [3.31, 1.48, 45.55], [5.04, 5.95, 45.03], [3.31, 5.6, 44.55], [3.31, 4.09, 43.98], [5.04, 2.18, 43.93], [3.31, 2.07, 43.27], [3.32, 6.67, 43.16], [5.04, 4.91, 41.77], [3.32, 2.42, 41.74], [5.04, 0.66, 40.35], [5.04, 5.25, 40.23], [3.32, 5.13, 39.57], [5.04, 3.2, 39.61], [5.04, 1.73, 38.96], [3.32, 1.42, 38.46], [5.04, 5.87, 38.0], [3.32, 5.55, 37.5], [3.32, 4.09, 36.86], [5.04, 2.16, 36.89], [3.32, 2.04, 36.23], [3.32, 6.63, 36.11], [5.04, 4.87, 34.72], [3.32, 2.38, 34.69], [5.04, 0.67, 33.28], [5.04, 5.2, 33.2], [3.32, 5.15, 32.54], [5.04, 3.25, 32.5], [5.04, 1.72, 31.93], [3.31, 1.4, 31.37], [5.04, 5.89, 30.93], [3.31, 5.53, 30.43], [3.3, 4.03, 29.8], [5.02, 2.14, 29.78], [3.29, 1.99, 29.16], [3.29, 6.6, 29.08], [3.23, 2.39, 27.59], [5.04, 11.33, 48.81], [5.04, 7.17, 47.44], [5.04, 11.74, 47.31], [3.32, 11.64, 46.64], [5.04, 9.72, 46.63], [5.04, 8.22, 46.05], [3.31, 7.88, 45.55], [5.04, 12.35, 45.03], [3.31, 12.0, 44.55], [3.31, 10.5, 43.98], [5.04, 8.59, 43.93], [3.31, 8.47, 43.27], [3.32, 0.26, 43.16], [5.04, 11.31, 41.77], [3.32, 8.82, 41.74], [5.04, 7.06, 40.35], [5.04, 11.66, 40.23], [3.32, 11.53, 39.57], [5.04, 9.6, 39.61], [5.04, 8.14, 38.96], [3.32, 7.82, 38.46], [5.04, 12.27, 38.0], [3.32, 11.96, 37.5], [3.32, 10.49, 36.86], [5.04, 8.56, 36.89], [3.32, 8.44, 36.23], [3.32, 0.23, 36.11], [5.04, 11.27, 34.72], [3.32, 8.78, 34.69], [5.04, 7.06, 33.31], [5.05, 11.6, 33.19], [3.31, 11.57, 32.51], [5.07, 9.66, 32.52], [5.05, 8.12, 31.97], [3.32, 7.84, 31.43], [5.04, 12.32, 30.89], [3.32, 11.95, 30.44], [3.32, 10.43, 29.87], [5.08, 8.5, 29.89], [3.33, 8.45, 29.29], [3.33, 0.21, 29.01], [3.43, 8.79, 27.76]], "largest_force_eV_per_A": 0.076}, "notes_on_the_results": {"warnings": ["The slab of Sr₃SiO₅ carries a field, by which its levels are put 0.32 eV higher at the interface than in its middle. The values are less sure for that.", "Sr₃SiO₅'s bare levels, and so the dipole, are those of its partly filled plane, and may be far from a real surface's. So may the line-up, where the crystals hardly bond.", "In r²SCAN's narrower gaps the two crystals' bands overlap, so charge that passes between them may make the offsets too small.", "Alone, the slab of Sr₃SiO₅ has rearranged, moving an atom of O by 1.3 Å, much as in the joined cell. Its bare levels are that slab's, and the work is measured against it."]}, "run_times": ["structure search with the learned potential PET-MAD and D3 (294 atoms): 739 s on 16 vCPUs (Intel Xeon).", "r²SCAN+rVV10 potentials and edges of a bulk crystal in our DFT code, 2 runs (14 to 36 atoms): 6 to 10 s each on 16 vCPUs (AMD EPYC).", "HSE06 band edges of a bulk crystal in our DFT code (36 atoms): 8 s on 60 vCPUs (AMD EPYC).", "HSE06 band edges of a bulk crystal in our DFT code (14 atoms): 11 s on 16 vCPUs (AMD EPYC).", "r²SCAN+rVV10 relaxation of a slab in our DFT code, 5 runs (126 to 294 atoms): 96 to 1,490 s each on 16 vCPUs (AMD EPYC, Intel Xeon).", "r²SCAN+rVV10 single point of a slab in our DFT code, 2 runs (294 atoms): 339 to 637 s each on 60 vCPUs (Intel Xeon).", "r²SCAN+rVV10 single point of a slab in our DFT code, 3 runs (126 to 168 atoms): 85 to 199 s each on 16 vCPUs (AMD EPYC)."]}